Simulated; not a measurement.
{"formula": "Ag2MnGeS4", "space_group": "Pna2_1", "property": "magnetic ground state among collinear orders", "method": {"name": "r²SCAN", "program": "dft", "known_error": "On insulators without a U in our tests, it told rightly whether a magnet has a net moment or is an antiferromagnet in 124 of 135, missed measured ordered moments by 0.4 μB on average, and gave an order to 9 of 22 that really have none. Its competing phases and elements may have used any of our builds. Put on one zero, their energies agreed within 0.13 meV per atom in nine of ten, but about one magnetic run in fifty ended in another state."}, "notes": ["The moments are spins alone, and a site's is that within a sphere whose radius is about 0.4 of its atom's shortest bond."], "caution": "Some of these results are doubtful; see the notes after them.", "structure": {"cell": {"a": 13.54, "b": 7.969, "c": 6.56}, "sites": [["Ag", "4a", 0.0746, 0.2415, 0], ["Ag", "4a", 0.1601, 0.9904, 0.4867], ["Mn", "4a", 0.1613, 0.4852, 0.4991], ["Ge", "4a", 0.0901, 0.737, 0.0037], ["S", "4a", 0.0659, 0.2468, 0.6117], ["S", "4a", 0.0962, 0.7295, 0.6641], ["S", "4a", 0.1635, 0.5104, 0.1314], ["S", "4a", 0.1668, 0.9713, 0.1046]], "relaxed_in": "r²SCAN", "starting_structure": "a guess, made by putting other elements into another crystal's structure, and relaxing or resizing it with learned potentials"}, "values": {"magnetic_order": "antiferromagnetic", "kind_of_order_is_decided_in_this_method": true, "net_moment_μB_per_formula_unit": 0.0, "site_moments_μB": {"Mn": [4.17, -4.17]}, "list_of_orders": [{"order": "the ground state's order (spins opposed in none of the Mn–Mn pairs at 5.47 Å, all at 5.69 Å and none at 6.56 Å)", "energy_meV_per_magnetic_atom": -8.6}, {"order": "spins opposed in half of the Mn–Mn pairs at 5.47 Å, half at 5.69 Å and all at 6.56 Å", "energy_meV_per_magnetic_atom": -8.4}, {"order": "spins opposed in all of the Mn–Mn pairs at 5.47 Å, none at 5.69 Å and none at 6.56 Å", "energy_meV_per_magnetic_atom": -7.7}, {"order": "spins opposed in all of the Mn–Mn pairs at 5.47 Å, half at 5.69 Å and none at 6.56 Å", "energy_meV_per_magnetic_atom": -7.5}, {"order": "parallel spins", "energy_meV_per_magnetic_atom": 0}]}, "ground_state": {"method": "r²SCAN", "program": "dft", "energy_above_hull_meV_per_atom": 0}, "notes_on_the_results": {"notes": ["By their coarse meshes of k-points, the list's energies can be several meV off.", "With no atom moved, an order that alternates from cell to cell lies 1 meV per Mn lower than the order that the search found.", "Spins are parallel out to 5.47 Å, and opposed in all of the Mn–Mn pairs at 5.69 Å and in none at 6.56 Å. The spins form alternating (010) layers, 4.0 Å apart.", "This is the lowest state found from ten collinear starts. The list's distances and energies, per Mn, are from rougher runs with fewer k-points, on the structure relaxed from parallel spins. With the full k-points, and relaxed only where that promised a gain, this state lies 8.1 meV per Mn below parallel spins. Relaxing this order promised next to no gain, so its structure is the one to which the parallel start relaxed. The list leaves out further states, from −6.3 up.", "Without a U, the gap in r²SCAN of a compound with moments on an open d shell can be several times too narrow."]}}